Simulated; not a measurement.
{"property": "wetting of a surface by a metal: the energies of its first pseudomorphic layers", "metal": "Ir", "substrate": "Rh(111)", "series": ["Whole layers on Rh(111), by the metal", "Whole layers of Ir, by the substrate"], "slab": "The slab was cut from the bulk crystal, and its lowest 2 atoms are held. Its cell has 8 atoms.", "method": "Plane-wave PAW DFT, with a dipole correction, a 18×18 k-mesh and 0.15 eV of Gaussian smearing, from which the energies are extrapolated to none. r²SCAN+rVV10 (cutoff 570 eV) chose the structures. PBEsol (420 eV), rev-vdW-DF2 (420 eV) and RPBE (420 eV) relaxed those again wherever they give a value, with no wider search. Each of these has its own lattice constant. In the DFT code each final energy had a search for lower electronic states with collinear spins, which doesn't try every magnetic order. There is no spin–orbit, zero-point or thermal term, and no vibrations were calculated. The free atom is in each method's lowest state, which needn't be the real atom's.", "search": "Each layer has one atom in the face's smallest cell. It was relaxed from each deep hollow of the best stack so far. Each method then relaxed the best again from a shifted start with no symmetry, while the other places may be saddles. The buried layer began as the first, with its atom and the substrate's top one swapped. The face's smallest cell allows nothing with a longer period, such as a slightly denser or looser layer, a dislocation, a ripple, or an alloy or antiferromagnetic order within a layer, any of which could lie lower. The clean face is unreconstructed too, which favours wetting where the real one reconstructs.", "definitions": "A layer's energy is the best stack's with it less the best without it, for each atom, over the unstrained bulk metal. If the first is negative, a whole layer is lower than large islands on this bare surface, so the metal wets it in equilibrium. If it's positive, this pseudomorphic layer alone doesn't wet.", "known_errors": "This method missed our own mark against measurements. In r²SCAN+rVV10 the first layer's sign gave the observed growth in 29 of 35 pairs, and wrongly said 'wets' in 1 and 'does not wet' in 5, while guessing that metals alone are wetted gets 29. Most of the latter misses are cobalt's. Real growth needn't be in equilibrium, and no nitride or carbide was among those pairs. On twelve of their own faces, metals' layers, which should be zero, were within 0.04 eV of it (about 1% of their cohesive energies). The smallest cell can hold a layer that isn't stable. Growing a stack layer by layer can miss a lower one. ", "doubts": ["Some of these results are doubtful; see the notes after them."], "layers'_energies_over_the_bulk_metal_eV": {"layer 1": {"r²SCAN+rVV10": 0.06, "PBEsol": 0.04, "rev-vdW-DF2": 0.04, "RPBE": 0.06}, "layer 2": {"r²SCAN+rVV10": 0.03, "PBEsol": 0.02, "rev-vdW-DF2": 0.03, "RPBE": 0.02}, "layer 3": {"r²SCAN+rVV10": 0.0, "PBEsol": 0.0, "rev-vdW-DF2": 0.0, "RPBE": 0.0}}, "agreement_on_the_sign": {"layer 1": "too close to tell, as a value is within 0.04 eV of zero", "layer 2": "too close to tell, as a value is within 0.04 eV of zero", "layer 3": "too close to tell, as a value is within 0.04 eV of zero"}, "first_layer's_change_of_the_surface_energy_J_per_m2": {"r²SCAN+rVV10": 0.15, "PBEsol": 0.09, "rev-vdW-DF2": 0.1, "RPBE": 0.14}, "first_layer's_binding_against_free_atoms_eV": {"r²SCAN+rVV10": 7.52, "PBEsol": 8.34, "rev-vdW-DF2": 7.67, "RPBE": 6.47}, "first_layer_buried_under_the_substrate's_top_layer_over_lying_on_it_eV": {"r²SCAN+rVV10": -0.08, "PBEsol": -0.07, "rev-vdW-DF2": -0.07, "RPBE": -0.09}, "free_atom's_unpaired_electrons": {"r²SCAN+rVV10": 3.0, "PBEsol": 3.0, "rev-vdW-DF2": 3.0, "RPBE": 3.0}, "bulk_metal_cohesive_energy_eV": {"r²SCAN+rVV10": 7.58, "PBEsol": 8.38, "rev-vdW-DF2": 7.71, "RPBE": 6.53}, "in_r²SCAN+rVV10": {"surface_cell_ang": [[2.679, 0.0], [1.339, 2.32]], "bulk_metal": "fcc, with a = 3.834 Å", "principal_strains_of_the_layers_percent": {"against its own fcc (111)": [-1.2, -1.2]}, "clean_slab": {"work_function_eV": 5.24}, "with 1 layer": {"neighbours_beneath_from_the_first_layer_up": ["3 Rh at 2.66 Å, and straight above Rh at a depth of 6.54 Å"], "top_layer's_other_places_over_this_one_eV": {"3 Rh at 2.67 Å, and straight above Rh at a depth of 4.37 Å": 0.07}, "bader_charges_from_the_first_layer_up_e": [-0.09], "Hirshfeld_moments_from_the_first_layer_up_muB": [0.0], "top_layer's_d_band_centre_within_-10_to_8_eV_of_the_Fermi_level_eV": -2.33, "work_function_eV": 5.62, "atoms_ang": ["Rh 1.339 0.773 2.000", "Rh 2.679 1.547 4.187", "Rh 0.000 0.000 6.354", "Rh 1.339 0.773 8.552", "Rh 2.679 1.546 10.742", "Rh 0.000 0.000 12.928", "Rh 1.340 0.773 15.123", "Rh 2.680 1.546 17.310", "Ir 4.019 2.320 19.469"]}, "with 2 layers": {"neighbours_beneath_from_the_first_layer_up": ["3 Rh at 2.68 Å, and straight above Rh at a depth of 6.58 Å", "3 Ir at 2.67 Å, and straight above Rh at a depth of 6.57 Å"], "top_layer's_other_places_over_this_one_eV": {"3 Ir at 2.68 Å, and straight above Rh at a depth of 4.40 Å": 0.09}, "bader_charges_from_the_first_layer_up_e": [0.03, -0.06], "Hirshfeld_moments_from_the_first_layer_up_muB": [0.0, 0.0], "top_layer's_d_band_centre_within_-10_to_8_eV_of_the_Fermi_level_eV": -2.44, "work_function_eV": 5.6, "atoms_ang": ["Rh 1.339 0.773 2.000", "Rh 2.679 1.547 4.187", "Rh 0.000 0.000 6.354", "Rh 1.339 0.773 8.552", "Rh 2.679 1.547 10.738", "Rh 0.000 0.000 12.926", "Rh 1.340 0.773 15.112", "Rh 2.679 1.547 17.317", "Ir 4.018 2.320 19.508", "Ir 5.358 3.093 21.686"]}, "with 3 layers": {"neighbours_beneath_from_the_first_layer_up": ["3 Rh at 2.70 Å, and straight above Rh at a depth of 6.60 Å", "3 Ir at 2.69 Å, and straight above Rh at a depth of 6.62 Å", "3 Ir at 2.68 Å, and straight above Rh at a depth of 6.60 Å"], "top_layer's_other_places_over_this_one_eV": {"3 Ir at 2.69 Å, and straight above Ir at a depth of 4.42 Å": 0.11}, "bader_charges_from_the_first_layer_up_e": [-0.04, 0.08, -0.07], "Hirshfeld_moments_from_the_first_layer_up_muB": [0.0, 0.0, 0.0], "top_layer's_d_band_centre_within_-10_to_8_eV_of_the_Fermi_level_eV": -2.41, "work_function_eV": 5.62, "atoms_ang": ["Rh 1.339 0.773 2.000", "Rh 2.679 1.547 4.187", "Rh 0.001 0.000 6.354", "Rh 1.341 0.774 8.552", "Rh 2.681 1.548 10.740", "Rh 0.003 0.002 12.926", "Rh 1.343 0.775 15.114", "Rh 2.683 1.549 17.312", "Ir 4.023 2.323 19.523", "Ir 5.362 3.096 21.730", "Ir 6.702 3.870 23.915"]}, "with the buried layer": {"top_atoms_ang": ["Rh -0.001 -0.002 12.927", "Rh 1.338 0.771 15.134", "Ir 2.678 1.545 17.315", "Rh 4.017 2.318 19.482"]}}, "notes_on_the_results": {"doubts": ["The clean slab is magnetic in r²SCAN+rVV10, which may be an artefact, and the energies there include whatever of that magnetism the metal quenches."]}, "run_times": ["r²SCAN+rVV10 relaxation of a bulk metal in the DFT code, 2 runs (1 atoms): 9 to 12 s each on 8 vCPUs (AMD EPYC).", "r²SCAN+rVV10 relaxation of a clean slab (8 atoms): 145 s on 16 vCPUs (AMD EPYC).", "r²SCAN+rVV10 relaxation of whole layers, with the search for lower states, in the DFT code, 8 runs (9 to 11 atoms): 371 to 727 s each on 8 vCPUs (AMD EPYC).", "r²SCAN+rVV10 relaxation of whole layers from a shifted start, with no symmetry, in the DFT code, 4 runs (9 to 11 atoms): 157 to 250 s each on 8 vCPUs (AMD EPYC).", "PBEsol relaxation of a bulk metal in the DFT code, 2 runs (1 atoms): 8 s each on 8 vCPUs (AMD EPYC).", "PBEsol relaxation of a clean slab (8 atoms): 5 s on 16 vCPUs (AMD EPYC).", "PBEsol relaxation of whole layers, with the search for lower states, in the DFT code, 4 runs (9 to 11 atoms): 100 to 126 s each on 8 vCPUs (AMD EPYC).", "PBEsol relaxation of whole layers from a shifted start, with no symmetry, in the DFT code, 4 runs (9 to 11 atoms): 35 to 75 s each on 8 vCPUs (AMD EPYC).", "rev-vdW-DF2 relaxation of a bulk metal in the DFT code, 2 runs (1 atoms): 7 to 8 s each on 8 vCPUs (AMD EPYC).", "rev-vdW-DF2 relaxation of a clean slab (8 atoms): 6 s on 16 vCPUs (AMD EPYC).", "rev-vdW-DF2 relaxation of whole layers, with the search for lower states, in the DFT code, 4 runs (9 to 11 atoms): 105 to 125 s each on 8 vCPUs (AMD EPYC).", "rev-vdW-DF2 relaxation of whole layers from a shifted start, with no symmetry, in the DFT code, 4 runs (9 to 11 atoms): 43 to 68 s each on 8 vCPUs (AMD EPYC).", "RPBE relaxation of a bulk metal in the DFT code, 2 runs (1 atoms): 8 to 9 s each on 8 vCPUs (AMD EPYC).", "RPBE relaxation of a clean slab (8 atoms): 5 s on 16 vCPUs (AMD EPYC).", "RPBE relaxation of whole layers, with the search for lower states, in the DFT code, 4 runs (9 to 11 atoms): 106 to 182 s each on 8 vCPUs (AMD EPYC).", "RPBE relaxation of whole layers from a shifted start, with no symmetry, in the DFT code, 4 runs (9 to 11 atoms): 38 to 106 s each on 8 vCPUs (AMD EPYC).", "r²SCAN+rVV10 single point of a clean slab, with the search for lower states, in the DFT code (8 atoms): 187 s on 16 vCPUs (AMD EPYC).", "r²SCAN+rVV10 states of a free atom in the DFT code (1 atoms): 242 s on 8 vCPUs (AMD EPYC).", "PBEsol single point of a clean slab, with the search for lower states, in the DFT code (8 atoms): 37 s on 16 vCPUs (AMD EPYC).", "PBEsol states of a free atom in the DFT code (1 atoms): 30 s on 8 vCPUs (AMD EPYC).", "rev-vdW-DF2 single point of a clean slab, with the search for lower states, in the DFT code (8 atoms): 48 s on 16 vCPUs (AMD EPYC).", "rev-vdW-DF2 states of a free atom in the DFT code (1 atoms): 164 s on 8 vCPUs (AMD EPYC).", "RPBE single point of a clean slab, with the search for lower states, in the DFT code (8 atoms): 50 s on 16 vCPUs (AMD EPYC).", "RPBE states of a free atom in the DFT code (1 atoms): 49 s on 8 vCPUs (AMD EPYC)."]}